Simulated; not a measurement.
{"formula": "BaMn4Sb12", "space_group": "Im-3", "property": "magnetic ground state among collinear orders", "method": {"name": "r²SCAN+rVV10", "program": "dft", "known_error": "On metals of V to Ni other than oxides and halides in our tests, it told rightly whether a magnet has a net moment or is an antiferromagnet in 82 of 96, made strong magnets' net moments 14% too large on average, and gave moments to 13 of 22 that have no magnetic order. Its competing phases and elements may have used any of our builds. Put on one zero, their energies agreed within 0.13 meV per atom in nine of ten, but about one magnetic run in fifty ended in another state."}, "notes": ["The moments are spins alone, and a site's is that within a sphere whose radius is about 0.4 of its atom's shortest bond.", "The values with spin–orbit coupling rest on a further run, with no atom moved and the spins started along c. All the others leave it out.", "Plain r²SCAN's moments in the antiferromagnetic metals that we tested were about right where the measured ones are large, but 1 to 2 μB too high where those are about 2 μB or less. Plain r²SCAN also gives moments, small or large, to many metals that have no magnetic order."], "caution": "Some of these results are doubtful; see the notes after them.", "values": {"magnetic_order": "antiferromagnetic", "kind_of_order_is_decided_in_this_method": true, "net_moment_μB_per_formula_unit": 0.0, "site_moments_μB": {"Mn": [3.59, -3.59], "Sb": [0.11, -0.11, 0.06, -0.06, 0.0]}, "with_spin_orbit": {"sizes_of_spin_moments_μB": {"Mn": 3.62}}, "without_it_on_the_same_k_points": {"sizes_of_spin_moments_μB": {"Mn": 3.61}}, "list_of_orders": [{"order": "the ground state's order (spins opposed in 1/3 of the Mn–Mn pairs at 4.83 Å)", "energy_meV_per_magnetic_atom": -12.7}, {"order": "parallel spins", "energy_meV_per_magnetic_atom": 0}, {"order": "spins opposed in half of the Mn–Mn pairs at 4.83 Å", "energy_meV_per_magnetic_atom": 16.3}, {"order": "spins opposed in 2/3 of the Mn–Mn pairs at 4.83 Å", "energy_meV_per_magnetic_atom": 27}, {"order": "spins opposed in all of the Mn–Mn pairs at 4.83 Å", "energy_meV_per_magnetic_atom": 65}]}, "structure": {"cell": {"a": 9.592}, "sites": [["Ba", "2a", 0, 0, 0], ["Mn", "8c", 0.25, 0.25, 0.25], ["Sb", "24g", 0, 0.1521, 0.3443]], "relaxed_in": "r²SCAN+rVV10", "starting_structure": "a guess, made by putting other elements into another crystal's structure, and relaxing or resizing it with learned potentials"}, "ground_state": {"method": "r²SCAN+rVV10", "program": "dft", "energy_above_hull_meV_per_atom": 55}, "notes_on_the_results": {"notes": ["By their coarse meshes of k-points, the list's energies can be several meV off.", "Spins are opposed in 1/3 of the Mn–Mn pairs at 4.80 Å and in 2/3 at 6.78 Å. The spins form alternating (100) layers, 4.8 Å apart.", "This is the lowest state found from five collinear starts. The list's distances and energies, per Mn, are from rougher runs with fewer k-points, on the structure relaxed from parallel spins. With the two compared states relaxed and with the full k-points, this state lies 25 meV per Mn below parallel spins.", "In its magnetic order, a distortion strains the crystal by up to 0.6% and shifts atoms by up to 0.02 Å, which is averaged out in the structure that is given."]}}